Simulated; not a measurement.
{"property": "local vibrational modes of a defect", "host": "Hf₀.₅Zr₀.₅O₂ in hafnia's polar orthorhombic form, with Hf and Zr in alternate (001) planes", "formula": "HfZrO4", "defect": "Si on a site of Hf", "symbol": "Si_Hf", "charge": "0", "space_group_of_the_host": "Pc", "series": ["Local modes of an atom on a site of Hf in Hf₀.₅Zr₀.₅O₂ in hafnia's polar orthorhombic form, with Hf and Zr in alternate (001) planes", "Local modes of Si_Hf in Hf₀.₅Zr₀.₅O₂ in hafnia's polar orthorhombic form, with Hf and Zr in alternate (001) planes, by charge", "Local modes of Si_Hf(0) across hosts"], "method": "Every value is calculated by DFT, and not measured, in the plane-wave PAW program VASP 6.6.1, and is in the meta-GGA r²SCAN unless it's under another method's name. The cell has 96 sites, on the lattice of r²SCAN in our DFT code, with one mean-value k-point, a cutoff of 500 eV and the PAW files Hf_sv_GW, O_GW_new, Si and Zr_sv_GW. Each run began with a rough one in PBEsol. The form and spin that it starts from were the lowest at this charge in HSE06, in a search of many sites, shapes and spins in our DFT code, on an earlier build, in which this charge is stable for some Fermi levels. That leaves out states whose carrier spreads into the host's bands. Such a search misses a lower form in about 4% of cases. r²SCAN relaxed that start, and moved the light atom (Si#1) by ±0.02 Å along three axes. The other force constants began as the perfect supercell's in r²SCAN, with guessed springs for new bonds. Those that a local mode needs were then calculated, by further moves along it, until at least 95% of it lay along calculated moves. That analysis is by our own code. To compare methods, the screened hybrid HSE06 and the GGAs PBEsol and RPBE were each set to relax the defect in that cell, and to move it there along the highest of those modes, up to three (only the highest of a degenerate set), allowing for a small change in their shape. All keep that one lattice. Each method's own would change its values. There is no dispersion term, spin–orbit coupling, temperature or zero-point expansion of the lattice.", "lab_check": "For modes of heavier atoms, r²SCAN passed a check against 45 measured lines in semiconductors, with none in an oxide. It found no mode for one. Its harmonic values of the rest were 2.0% off on average and 9% at worst, and its changes between defects in one host were 8% off, with the right sign in 269 of the 270 that were over 3%. HSE06 was about 2% off, and PBEsol and RPBE 3 to 4% too low. Over both H and heavier atoms, 45 isotope shifts were 4.6% off. Most of the measured lines were read in abstracts, reviews and tables, and no mode in a gap of the host's bands was among them.", "known_error": "In 95 defects in oxides, nitrides and other crystals with wide gaps, a cell of about twice this size changed local modes by 0.5% on average and 2.6% at most, but for one that relaxed otherwise. A 2×2×2 k-mesh changed those of about 120 defects by 0.2% on average and 3% at most. Harder PAW files at 950 eV changed 115 defects' modes by 0.5% on average and 7% at most. Moving every atom changed three defects' by at most 0.2%. A mode near a band's edge can count as local in one cell and not in another, and one can be missed if it's weakly localised, above all in a gap, or if it lies mostly on a displaced neighbour. Under 1,000 cm⁻¹ HSE06's values, which come from its forces, are now and then rough. ", "definitions": "A local mode here lies outside the perfect crystal's phonon bands (over 1% above their top, or in a gap and 2.5% clear of them), and has at least 30% of its kinetic energy on the light atoms and their neighbours. The defect's other atoms may have modes of their own, which are given apart, and only where they were calculated and lie over 2% above the bands. The point group is that of the atoms within about 3 Å of the defect, to 0.05 Å. Modes that it makes degenerate are given as one, at their mean, since the cell's shape and its k-points can split them, and can lower the point group too. Wavenumbers are harmonic unless they're called anharmonic, and are for each element's commonest isotope. Whether a mode shows in infrared absorption or Raman scattering isn't calculated. A light atom's force constants and own wavenumbers are with every other atom held, along its three principal axes, and aren't lines of a spectrum. Its quartiles are those of the wavenumbers among which its kinetic energy along that axis is shared once all atoms move. Inside the host's bands these are rough, since they rest mostly on the perfect crystal's force constants, and are no sharp lines. A small v is a vacancy.", "notes": ["In the search r²SCAN preferred a somewhat different structure, so in r²SCAN this one may be metastable."], "structure_in_r²SCAN": {"shape": "One Si lies between the sites, with 4 O at 1.62 to 1.71 Å and 1 Zr at 2.93 Å. A 7-fold site of Hf is empty, 1.31 Å from the Si.", "point_group": "C1", "atoms_Å": {"Si#1": "0.000 0.000 0.000", "O#2": "-0.100 -0.850 -1.371", "O#3": "1.261 -0.369 0.959", "O#4": "-0.545 1.502 0.364", "O#5": "-1.181 -0.871 0.876", "Zr#6": "0.541 -2.183 1.871"}, "largest_force_left_eV/Å": 0.009}, "electrons_in_r²SCAN": {"net_spin_μB": 0, "least_gap_within_one_spin_at_the_k_point_eV": 4.46, "energies_of_other_net_spins_above_it_unrelaxed_eV": {"2 μB": 4.58}}, "top_of_the_host's_phonon_bands_in_r²SCAN": "784 cm⁻¹, from the force constants of a perfect cell of 144 sites. Those lack the long-range field of the longest longitudinal optical waves, which may lie higher, or in a gap. Without that field a gap among the optical bands can also close, and a mode in it then isn't listed.", "local_modes": [{"r²SCAN_wavenumber_cm⁻¹": 981, "degeneracy": 1, "lies": "25% above the host's phonon bands", "shares_of_its_kinetic_energy": {"Si#1": 0.44, "O#2": 0.36, "O#4": 0.12, "O#3": 0.05}, "moves_for_a_longest_of_1": {"Si#1": "0.09 0.53 0.65", "O#2": "0.00 -0.48 -0.88", "O#3": "-0.31 0.03 -0.21", "O#4": "0.16 -0.53 -0.11"}, "changes_of_bonds_with_those_moves": {"Si#1–O#2": 1.83, "Si#1–O#3": -0.7, "Si#1–O#4": -1.16}, "isotopes_in_r²SCAN": [{"change": "³⁰Si in place of ²⁸Si at Si#1", "wavenumber_cm⁻¹": 966, "shift_cm⁻¹": -14.5}, {"change": "¹⁸O in place of ¹⁶O at O#2", "wavenumber_cm⁻¹": 963, "shift_cm⁻¹": -17.5}], "by_method_cm⁻¹": {"r²SCAN": 981, "HSE06": 987, "PBEsol": 951, "RPBE": 968}, "methods'_range_as_%_of_their_mean": 3.8}, {"r²SCAN_wavenumber_cm⁻¹": 931, "degeneracy": 1, "lies": "19% above the host's phonon bands", "shares_of_its_kinetic_energy": {"O#3": 0.45, "Si#1": 0.37, "O#4": 0.12}, "moves_for_a_longest_of_1": {"Si#1": "-0.50 0.40 -0.25", "O#2": "0.01 -0.04 -0.03", "O#3": "0.83 -0.16 0.53", "O#4": "0.18 -0.49 -0.06", "O#5": "-0.04 -0.03 0.03"}, "changes_of_bonds_with_those_moves": {"Si#1–O#3": 1.62, "Si#1–O#4": -1.0, "Si#1–Zr#6": 0.56}, "isotopes_in_r²SCAN": [{"change": "³⁰Si in place of ²⁸Si at Si#1", "wavenumber_cm⁻¹": 919, "shift_cm⁻¹": -11.5}, {"change": "¹⁸O in place of ¹⁶O at O#3", "wavenumber_cm⁻¹": 909, "shift_cm⁻¹": -21.3}], "by_method_cm⁻¹": {"r²SCAN": 931, "HSE06": 939, "PBEsol": 899, "RPBE": 908}, "methods'_range_as_%_of_their_mean": 4.3}, {"r²SCAN_wavenumber_cm⁻¹": 852, "degeneracy": 1, "lies": "9% above the host's phonon bands", "motion": "It's mostly a motion of other atoms, with under a tenth of its kinetic energy on Si#1.", "shares_of_its_kinetic_energy": {"O#4": 0.4, "O#2": 0.29, "O#3": 0.17, "O#5": 0.07, "Si#1": 0.02}, "moves_for_a_longest_of_1": {"Si#1": "0.00 -0.16 0.10", "O#2": "0.00 -0.39 -0.77", "O#3": "0.57 -0.08 0.34", "O#4": "-0.30 0.95 0.12", "O#5": "-0.33 -0.17 0.20"}, "changes_of_bonds_with_those_moves": {"Si#1–O#2": 0.86, "Si#1–O#3": 0.56, "Si#1–O#4": 1.11, "Si#1–O#5": 0.28, "Si#1–Zr#6": -0.21}, "isotopes_in_r²SCAN": [{"change": "³⁰Si in place of ²⁸Si at Si#1", "wavenumber_cm⁻¹": 851, "shift_cm⁻¹": -0.7}], "by_method_cm⁻¹": {"r²SCAN": 852, "HSE06": 858, "PBEsol": 818, "RPBE": 831}, "methods'_range_as_%_of_their_mean": 4.8}], "light_atoms_in_r²SCAN": [{"atom": "Si#1", "neighbours_Å": {"O#2": 1.616, "O#3": 1.627, "O#4": 1.639, "O#5": 1.708, "Zr#6": 2.925}, "principal_axes": [{"axis": "0.03 0.71 0.70", "force_constant_eV/Å²": 53.4, "own_wavenumber_cm⁻¹": 721, "quartiles_cm⁻¹": [350, 590, 980]}, {"axis": "0.71 -0.51 0.48", "force_constant_eV/Å²": 44.4, "own_wavenumber_cm⁻¹": 657, "quartiles_cm⁻¹": [330, 520, 930]}, {"axis": "0.70 0.48 -0.52", "force_constant_eV/Å²": 26.9, "own_wavenumber_cm⁻¹": 512, "quartiles_cm⁻¹": [260, 410, 720]}]}], "bonds_by_method_Å": {"mean from Si#1 to O#2, O#3 and O#4": {"r²SCAN": 1.627, "HSE06": 1.625, "PBEsol": 1.64, "RPBE": 1.637}}, "host_crystal": {"primitive_cell_Å": ["0.0000 5.0511 0.0000", "-0.0077 0.0000 5.0781", "5.2654 0.0000 -0.0080"], "supercell_matrices": {"96 sites": [[0, 0, 2], [1, 2, 0], [-2, 0, 1]]}}, "run_times": ["r²SCAN relaxation, force constants and local modes, in VASP, in the small cell (96 atoms): 4,422 s on 16 vCPUs (AMD EPYC).", "HSE06 relaxation and displacements, in VASP, in the small cell (96 atoms): 10,309 s on 32 vCPUs (AMD EPYC).", "PBEsol relaxation and displacements, in VASP, in the small cell (96 atoms): 1,855 s on 16 vCPUs (Intel Xeon).", "RPBE relaxation and displacements, in VASP, in the small cell (96 atoms): 1,721 s on 16 vCPUs (AMD EPYC).", "r²SCAN single point at another spin, in VASP, in the small cell (96 atoms): 632 s on 16 vCPUs (AMD EPYC)."]}